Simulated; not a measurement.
{"series": "Ordered monolayers: R = phenyl; bare TiC(100); 3.06 molecules per nm²", "what_changes": "the head", "about": "These values are gathered from the members' own records, and the series may have further members that aren't given here. A pair of members is compared in the methods that have both. The methods disagree on it if two put it in opposite orders, each by more than any stated margin, and it's otherwise too close to tell if one is within that margin. Signs are counted likewise. A percentage is null where the mean size is within the margin. Agreement between methods doesn't show that they're right.", "quantities": [{"quantity": "the energy of the equation, per molecule, in eV", "methods_and_checks": ["Plane-wave PAW DFT in VASP 6.6.1, at 0 K with no vibrations. rev-vdW-DF2 relaxed the structures, and r²SCAN+rVV10, optB88-vdW and BEEF-vdW are single points on those. This slab is thin: with four more planes, two layers' changes of work function moved by 0.10 and 0.06 eV (5 and 19%), and the energy moved by at most 0.05 eV (4%). These calculations missed our marks against measured monolayers, as their changes of work function are off by 69 to 87%, mostly too negative, and their energies are unchecked. A second, harder search of 55 random layers found a packing over 0.1 eV lower for 3 of them, by up to 0.3 eV (16%). It moved their changes of work function, which depend strongly on the packing, by about 0.14 eV (12%) on average, and by up to 1.6 eV."], "members": [{"member": "R–COOH → RCOO* + ½ H₂", "rev-vdW-DF2": -1.25, "r²SCAN+rVV10": -1.35, "optB88-vdW": -1.51, "BEEF-vdW": -0.94}, {"member": "R–PO(OH)₂ → RPO₃H* + ½ H₂", "rev-vdW-DF2": -1.99, "r²SCAN+rVV10": -2.14, "optB88-vdW": -2.29, "BEEF-vdW": -1.58}, {"member": "R–SH → RS* + ½ H₂", "rev-vdW-DF2": -1.19, "r²SCAN+rVV10": -1.2, "optB88-vdW": -1.25, "BEEF-vdW": -0.72}], "agreement": {"margin": 0.1, "all methods": {"on_each_member's_sign": {"agree": 3, "disagree": 0}, "on_each_pair's_order": {"agree": 2, "disagree": 0, "too_close_to_tell": 1}}, "r²SCAN+rVV10 against rev-vdW-DF2": {"on_each_member's_sign": {"agree": 3, "disagree": 0}, "on_each_pair's_order": {"agree": 2, "disagree": 0, "too_close_to_tell": 1}, "mean_difference": -0.0867, "mean_absolute_difference_as_percent_of_the_mean_size": 5.9, "mean_absolute_difference_in_changes_between_members_as_percent_of_their_mean_size": 17.5}, "optB88-vdW against rev-vdW-DF2": {"on_each_member's_sign": {"agree": 3, "disagree": 0}, "on_each_pair's_order": {"agree": 2, "disagree": 0, "too_close_to_tell": 1}, "mean_difference": -0.207, "mean_absolute_difference_as_percent_of_the_mean_size": 14.0, "mean_absolute_difference_in_changes_between_members_as_percent_of_their_mean_size": 30.0}, "BEEF-vdW against rev-vdW-DF2": {"on_each_member's_sign": {"agree": 3, "disagree": 0}, "on_each_pair's_order": {"agree": 2, "disagree": 0, "too_close_to_tell": 1}, "mean_difference": 0.397, "mean_absolute_difference_as_percent_of_the_mean_size": 26.9, "mean_absolute_difference_in_changes_between_members_as_percent_of_their_mean_size": 20.0}}}, {"quantity": "the change of work function, in eV", "methods_and_checks": ["Plane-wave PAW DFT in VASP 6.6.1, at 0 K with no vibrations. rev-vdW-DF2 relaxed the structures, and r²SCAN+rVV10, optB88-vdW and BEEF-vdW are single points on those. This slab is thin: with four more planes, two layers' changes of work function moved by 0.10 and 0.06 eV (5 and 19%), and the energy moved by at most 0.05 eV (4%). These calculations missed our marks against measured monolayers, as their changes of work function are off by 69 to 87%, mostly too negative, and their energies are unchecked. A second, harder search of 55 random layers found a packing over 0.1 eV lower for 3 of them, by up to 0.3 eV (16%). It moved their changes of work function, which depend strongly on the packing, by about 0.14 eV (12%) on average, and by up to 1.6 eV."], "members": [{"member": "R–COOH → RCOO* + ½ H₂", "rev-vdW-DF2": -0.74, "r²SCAN+rVV10": -0.73, "optB88-vdW": -0.72, "BEEF-vdW": -0.61}, {"member": "R–PO(OH)₂ → RPO₃H* + ½ H₂", "rev-vdW-DF2": -0.38, "r²SCAN+rVV10": -0.35, "optB88-vdW": -0.37, "BEEF-vdW": -0.25}, {"member": "R–SH → RS* + ½ H₂", "rev-vdW-DF2": -1.44, "r²SCAN+rVV10": -1.51, "optB88-vdW": -1.43, "BEEF-vdW": -1.33}], "agreement": {"margin": 0.3, "all methods": {"on_each_member's_sign": {"agree": 2, "disagree": 0, "too_close_to_tell": 1}, "on_each_pair's_order": {"agree": 3, "disagree": 0}}, "r²SCAN+rVV10 against rev-vdW-DF2": {"on_each_member's_sign": {"agree": 3, "disagree": 0}, "on_each_pair's_order": {"agree": 3, "disagree": 0}, "mean_difference": -0.01, "mean_absolute_difference_as_percent_of_the_mean_size": 4.3, "mean_absolute_difference_in_changes_between_members_as_percent_of_their_mean_size": 9.4}, "optB88-vdW against rev-vdW-DF2": {"on_each_member's_sign": {"agree": 3, "disagree": 0}, "on_each_pair's_order": {"agree": 3, "disagree": 0}, "mean_difference": 0.0133, "mean_absolute_difference_as_percent_of_the_mean_size": 1.6, "mean_absolute_difference_in_changes_between_members_as_percent_of_their_mean_size": 0.9}, "BEEF-vdW against rev-vdW-DF2": {"on_each_member's_sign": {"agree": 2, "disagree": 0, "too_close_to_tell": 1}, "on_each_pair's_order": {"agree": 3, "disagree": 0}, "mean_difference": 0.123, "mean_absolute_difference_as_percent_of_the_mean_size": 14.5, "mean_absolute_difference_in_changes_between_members_as_percent_of_their_mean_size": 1.9}}}]}